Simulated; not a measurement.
{"formula": "La2RhTl8", "space_group": "P4/mmm", "property": "Bader charges", "method": {"name": "r²SCAN, with Bader's analysis of the density", "program": "our DFT code", "known_error": "In our tests on over 100 crystals, our DFT code's and VASP's mean charges of an element differed by 0.01 e in the median, and by about 0.3 e at most, in perchlorates, where our DFT code's match a calculation with all the electrons."}, "notes": ["Sites are numbered by element in the order of the structure's list, and are given only where an element's atoms differ by 0.05 e or more.", "A Bader charge is not an oxidation state: in a salt it's usually smaller, and in an alloy it also counts how the atoms share the space.", "Our own script averages the atoms' charges, and gives any maximum of the density on a bond between two like atoms of a non-metal or metalloid to those atoms.", "Electrons between the atoms, as in an electride, count as an atom's unless the density has a maximum there.", "The values leave out spin–orbit coupling."], "structure": {"cell": {"a": 4.83, "c": 12.714}, "sites": [["La", "2g", 0, 0, 0.3033], ["Rh", "1a", 0, 0, 0], ["Tl", "2e", 0, 0.5, 0.5], ["Tl", "2h", 0.5, 0.5, 0.3121], ["Tl", "4i", 0, 0.5, 0.1191]], "relaxed_in": "r²SCAN", "starting_structure": "a guess, made by putting other elements into another crystal's structure, and relaxing or resizing it with learned potentials"}, "values": {"mean_charges_e": {"La": 1.38, "Rh": -0.51, "Tl": -0.28}, "charges_of_unlike_sites_e": {"Tl1": -0.42, "Tl2": -0.46, "Tl3": -0.12}, "mean_basin_volumes_Å3": {"La": 23.9, "Rh": 20.5, "Tl": 28.6}}, "ground_state": {"method": "r²SCAN", "program": "our DFT code", "energy_above_hull_meV_per_atom": 0, "magnetic_order": "none"}, "run_times": {"this_property": ["Our DFT code, r²SCAN single point with Bader charges (11 atoms, 300 k-points): 38 s on 4 vCPUs (Intel Xeon)."]}}